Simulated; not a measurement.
{"subject": "Diffusion of C along the Σ9 (114)[1-10] symmetric tilt boundary of Ir (fcc)", "series": ["Solutes and the host's own atoms diffusing along the Σ9 (114)[1-10] symmetric tilt boundary of Ir (fcc), in which the moving element changes", "Diffusion of C along grain boundaries of Ir (fcc), in which the boundary changes", "Diffusion of C along the Σ9 (114)[1-10] symmetric tilt boundary of metals, in which the host changes"], "method": "Plane-wave PAW r²SCAN, at a cutoff of 570 eV, with no spin–orbit coupling, zero-point energy, tunnelling or entropy. The periodic cell has 200 sites and one defect, 10.9 Å from its images. Its size is fixed, as are the atoms at its second boundary, 11.6 Å away. The perfect crystal's cell has 108 sites, and meshes that are about as dense. A learned potential proposed the defect's forms and the hops between them, some of several atoms at once, within about 4.5 Å of the boundary. An optimiser of ours then relaxed on r²SCAN's forces the forms that might be lowest, and the forms and saddles of the lowest routes, aiming at 0.03 eV/Å, on 4 k-points and with a Gaussian smearing of 0.25 eV. Those runs had no spin. Hops in which atoms pass from site to site in a ring round the cell were left out. Each relaxed hop was traced from end to end, in steps that move no atom by more than about 1 Å, so a short one may have no points but its ends and its top. No frequencies were calculated. Each energy is a single point on 21 k-points, with a search for lower electronic states, extrapolated from a smearing of 0.15 eV. There the program solves a few k-points and interpolates to the rest, and the search's trials take a coarser mesh. The other methods are such single points on r²SCAN's deciding structures, on 21 k-points, scaled to their own volume of Ir: PBEsol (390 eV, lengths × 0.9959) and RPBE (390 eV, lengths × 1.011). Lengths, charges and moments are r²SCAN's. A route is a chain of hops that carries C on without end, at least partly along the named direction, and its migration barrier is its highest point over that defect's lowest form. Each activation energy counts from the lowest state in its own cell, so where the boundary binds the mover it can have a higher one than the crystal and still carry more. An activation energy adds the cost of forming that defect from the lowest state of C in the same cell, with the host's atoms taken from or given to the perfect crystal. C was made to travel only as an interstitial.", "known_errors": "In random cases without a gap, a second search, twice as hard and on another potential, changed the easiest direction's value by 0.03 eV on average (2% of the mean value), and by over 0.1 eV in 4 of 32, and the other direction's by 0.02 eV on average (1% of the mean value), and by over 0.1 eV in 3 of 32. In tests, mostly of metals' grain boundaries, a new search in a cell of about twice the area changed the easiest direction's value by 0.15 eV on average (8% of the mean value), and by over 0.1 eV in 7 of 12, and the other direction's by 0.13 eV on average (6% of the mean value), and by over 0.1 eV in 3 of 11. One ordered boundary or interface at 0 K isn't a real one, which is more disordered and has many routes.", "lab_check": "This sort missed its lab check, of activation energies in metals. Differences between guests in one metal were off by 0.41 eV, or 148% of their measured size. Differences between metals' self-diffusion were off by 0.50 eV, or 54% of their measured size. Most guests' measurements are of the triple product, which includes segregation, and were compared with the route's top over the guest in the perfect crystal. The median of three of our higher-energy boundaries stood for a polycrystal. Each was taken in its easiest direction, though a real polycrystal needs the harder ones too.", "clean_boundary": {"method": "r²SCAN", "crystal": "fcc", "sigma": 9, "disorientation_deg": 38.94, "energy_J_m2": 1.63, "excess_volume_A": 0.31, "work_of_separation_J_m2": 4.76, "roomiest_hole_radius_A": 2.07, "roomiest_hole_radius_in_the_bulk_A": 1.92, "repeat_in_coincidence_cells": 1, "found_by": "A search of 18,417 trials on interatomic potentials, ranked by the learned PET-MAD, varied the grains' slide, the boundary's number of atoms and its repeat, at the crystal's composition. r²SCAN relaxed the lowest candidates, and this is the lowest of those that ended soundly, or the simplest that ties with it. Another form lies within 3% of its energy."}, "in_the_perfect_crystal": [{"defect": "C on a site", "searched": {"PET-MAD": {"starts": 5, "forms": 1}, "r²SCAN": {"forms": 1}}, "forms": [{"form": "A", "C": {"neighbours_A": {"Ir": [1.99, 1.99, 1.99, 1.99, 2.05]}, "next_atom_beyond_those_A": 3.32, "Voronoi_volume_A3": 11.3, "from_the_nearest_Ir_site_A": 1.87, "Bader_charge_e": -0.59}, "over_the_lowest_form_eV": {"r²SCAN": 0.0}}], "lowest_form_over_the_lowest_state_of_C_here_eV": {"r²SCAN": 0.56, "PBEsol": 0.84, "RPBE": 0.58}}, {"defect": "C as an interstitial", "searched": {"PET-MAD": {"starts": 23, "forms": 2, "paths": 8}, "r²SCAN": {"forms": 2, "paths": 1}}, "forms": [{"form": "A", "C": {"neighbours_A": {"Ir": [2.03, 2.03, 2.03, 2.03, 2.03, 2.03]}, "next_atom_beyond_those_A": 3.37, "Voronoi_volume_A3": 8.4, "Bader_charge_e": -0.67}, "over_the_lowest_form_eV": {"r²SCAN": 0.0}}, {"form": "B", "C": {"neighbours_A": {"Ir": [1.9, 1.9, 1.9, 1.9]}, "next_atom_beyond_those_A": 3.2, "Voronoi_volume_A3": 10.2, "Bader_charge_e": -0.52}, "over_the_lowest_form_eV": {"r²SCAN": 0.63}}], "lowest_form_over_the_lowest_state_of_C_here_eV": {"r²SCAN": 0.0, "PBEsol": 0.0, "RPBE": 0.0}, "main_hops": [{"hop": 1, "between_forms": ["A", "B"], "atoms_that_move_A": [["C", 1.66]], "C_at_the_top": {"neighbours_A": {"Ir": [1.85, 1.85, 1.85]}, "next_atom_beyond_those_A": 2.44, "Voronoi_volume_A3": 9.5, "Bader_charge_e": -0.49}, "top_over_its_two_ends_eV": {"r²SCAN": [1.55, 0.92]}, "top_over_the_lowest_form_eV": {"r²SCAN": 1.55}}], "lowest_route_in_any_direction": {"hops_in_a_repeat": 2, "repeat_A": 2.72, "highest_hop": 1, "migration_barrier_eV": {"r²SCAN": 1.55, "PBEsol": 1.73, "RPBE": 1.49}}}], "at_the_boundary": [{"defect": "C on a site", "searched": {"PET-MAD": {"starts": 35, "forms": 21}, "r²SCAN": {"forms": 3}}, "forms": [{"form": "A", "C": {"height_A": 0.58, "neighbours_A": {"Ir": [1.95, 1.98, 1.98, 2.06]}, "next_atom_beyond_those_A": 3.32, "Voronoi_volume_A3": 13.2, "from_the_nearest_Ir_site_A": 1.88, "Bader_charge_e": -0.5}, "over_the_lowest_form_eV": {"r²SCAN": 0.0}}], "lowest_form_over_the_lowest_state_of_C_here_eV": {"r²SCAN": 0.58, "PBEsol": 0.79, "RPBE": 0.55}}, {"defect": "C as an interstitial", "searched": {"PET-MAD": {"starts": 116, "forms": 61, "paths": 280}, "r²SCAN": {"forms": 17, "paths": 14, "further_tops_looked_at": 2}}, "forms": [{"form": "A", "C": {"height_A": 0.08, "neighbours_A": {"Ir": [1.96, 1.99, 1.99, 2.06, 2.19]}, "next_atom_beyond_those_A": 3.32, "Voronoi_volume_A3": 10.5, "Bader_charge_e": -0.59}, "over_the_lowest_form_eV": {"r²SCAN": 0.0}}, {"form": "B", "C": {"height_A": 0.52, "neighbours_A": {"Ir": [2.0, 2.01, 2.04, 2.04, 2.08]}, "next_atom_beyond_those_A": 3.25, "Voronoi_volume_A3": 10.7, "Bader_charge_e": -0.59}, "over_the_lowest_form_eV": {"r²SCAN": 0.03}}, {"form": "C", "C": {"height_A": 0.81, "neighbours_A": {"Ir": [1.98, 2.04, 2.04, 2.06, 2.06]}, "next_atom_beyond_those_A": 2.98, "Voronoi_volume_A3": 10.2, "Bader_charge_e": -0.59}, "over_the_lowest_form_eV": {"r²SCAN": 0.11}}, {"form": "D", "C": {"height_A": 1.24, "neighbours_A": {"Ir": [1.98, 2.02, 2.02, 2.12, 2.12]}, "next_atom_beyond_those_A": 2.69, "Voronoi_volume_A3": 9.9, "Bader_charge_e": -0.56}, "over_the_lowest_form_eV": {"r²SCAN": 0.43}}, {"form": "E", "C": {"height_A": 2.12, "neighbours_A": {"Ir": [2.07, 2.07, 2.08, 2.08, 2.18, 2.19]}, "next_atom_beyond_those_A": 2.67, "Voronoi_volume_A3": 9.2, "Bader_charge_e": -0.61}, "over_the_lowest_form_eV": {"r²SCAN": 0.83}}, {"form": "F", "C": {"height_A": 1.86, "neighbours_A": {"Ir": [2.06, 2.06, 2.12, 2.12, 2.16, 2.16]}, "next_atom_beyond_those_A": 2.53, "Voronoi_volume_A3": 9.0, "Bader_charge_e": -0.63}, "over_the_lowest_form_eV": {"r²SCAN": 1.15}}, {"form": "G", "C": {"height_A": 1.49, "neighbours_A": {"Ir": [1.92, 2.03, 2.03, 2.08, 2.08]}, "next_atom_beyond_those_A": 2.65, "Voronoi_volume_A3": 9.7, "Bader_charge_e": -0.56}, "over_the_lowest_form_eV": {"r²SCAN": 1.25}}, {"form": "H", "C": {"height_A": 0.09, "neighbours_A": {"Ir": [1.97, 2.0, 2.06, 2.07, 2.11, 2.12]}, "next_atom_beyond_those_A": 3.12, "Voronoi_volume_A3": 8.8, "Bader_charge_e": -0.69}, "over_the_lowest_form_eV": {"r²SCAN": 1.6}}, {"form": "I", "C": {"height_A": 1.53, "neighbours_A": {"Ir": [1.93, 1.96, 1.97, 2.03, 2.03]}, "next_atom_beyond_those_A": 3.02, "Voronoi_volume_A3": 9.5, "Bader_charge_e": -0.6}, "over_the_lowest_form_eV": {"r²SCAN": 1.79}}, {"form": "J", "C": {"height_A": 1.51, "neighbours_A": {"Ir": [1.91, 2.03, 2.03, 2.07, 2.07]}, "next_atom_beyond_those_A": 2.93, "Voronoi_volume_A3": 10.2, "Bader_charge_e": -0.61}, "host_atoms_well_off_their_sites": 1, "over_the_lowest_form_eV": {"r²SCAN": 1.9}}], "lowest_form_over_the_lowest_state_of_C_here_eV": {"r²SCAN": 0.0, "PBEsol": 0.0, "RPBE": 0.0}, "main_hops": [{"hop": 1, "between_forms": ["B", "D"], "atoms_that_move_A": [["C", 1.55]], "C_at_the_top": {"height_A": 0.62, "neighbours_A": {"Ir": [1.93, 1.93, 1.97]}, "next_atom_beyond_those_A": 2.4, "Voronoi_volume_A3": 10.6, "Bader_charge_e": -0.5}, "top_over_its_two_ends_eV": {"r²SCAN": [0.75, 0.34]}, "top_over_the_lowest_form_eV": {"r²SCAN": 0.77}}, {"hop": 2, "between_forms": ["F", "I"], "atoms_that_move_A": [["C", 1.24]], "C_at_the_top": {"height_A": 1.72, "neighbours_A": {"Ir": [1.97, 1.97, 1.98, 1.98, 2.27]}, "next_atom_beyond_those_A": 2.62, "Voronoi_volume_A3": 9.1, "Bader_charge_e": -0.62}, "top_over_its_two_ends_eV": {"r²SCAN": [0.93, 0.28]}, "top_over_the_lowest_form_eV": {"r²SCAN": 2.08}}, {"hop": 3, "between_forms": ["E", "J"], "atoms_that_move_A": [["Ir", 1.4], ["C", 0.9]], "C_at_the_top": {"height_A": 1.72, "neighbours_A": {"Ir": [1.95, 2.02, 2.02, 2.04, 2.04]}, "next_atom_beyond_those_A": 2.67, "Voronoi_volume_A3": 9.2, "Bader_charge_e": -0.64}, "top_over_its_two_ends_eV": {"r²SCAN": [1.29, 0.23]}, "top_over_the_lowest_form_eV": {"r²SCAN": 2.12}}, {"hop": 4, "between_forms": ["I", "H"], "atoms_that_move_A": [["C", 1.9]], "C_at_the_top": {"height_A": 0.81, "neighbours_A": {"Ir": [1.88, 1.88, 1.89]}, "next_atom_beyond_those_A": 2.49, "Voronoi_volume_A3": 10.4, "Bader_charge_e": -0.46}, "top_over_its_two_ends_eV": {"r²SCAN": [0.47, 0.66]}, "top_over_the_lowest_form_eV": {"r²SCAN": 2.27}}, {"hop": 5, "between_forms": ["J", "G"], "atoms_that_move_A": [["C", 2.04]], "C_at_the_top": {"height_A": 1.38, "neighbours_A": {"Ir": [1.86, 1.9, 1.9]}, "next_atom_beyond_those_A": 2.74, "Voronoi_volume_A3": 11.9, "Bader_charge_e": -0.41}, "top_over_its_two_ends_eV": {"r²SCAN": [0.43, 1.07]}, "top_over_the_lowest_form_eV": {"r²SCAN": 2.33}}], "lowest_route_along_[1-10]": {"hops_in_a_repeat": 2, "repeat_A": {"[1-10]": 2.72, "[22-1]": 0.0}, "highest_hop": 1, "migration_barrier_eV": {"r²SCAN": 0.77, "PBEsol": 0.63, "RPBE": 0.64}}, "lowest_route_along_[22-1]": {"hops_in_a_repeat": 13, "repeat_A": {"[1-10]": 2.72, "[22-1]": 11.54}, "highest_hop": 5, "migration_barrier_eV": {"r²SCAN": 2.33, "PBEsol": 2.53, "RPBE": 2.12}}}], "result": {"in the perfect crystal": {"carried_in_r²SCAN_by": "C as an interstitial", "activation_energy_eV": {"r²SCAN": 1.55, "PBEsol": 1.73, "RPBE": 1.49}}, "along [1-10]": {"carried_in_r²SCAN_by": "C as an interstitial", "activation_energy_eV": {"r²SCAN": 0.77, "PBEsol": 0.63, "RPBE": 0.64}}, "along [22-1]": {"carried_in_r²SCAN_by": "C as an interstitial", "activation_energy_eV": {"r²SCAN": 2.33, "PBEsol": 2.53, "RPBE": 2.12}}, "segregation_energy_eV_negative_if_bound": {"r²SCAN": -1.83, "PBEsol": -1.74, "RPBE": -1.56}, "easiest_top_over_the_lowest_state_in_the_perfect_crystal_eV": {"r²SCAN": -1.05, "PBEsol": -1.12, "RPBE": -0.92}, "easiest_direction_less_the_perfect_crystal_eV": {"r²SCAN": -0.77, "PBEsol": -1.11, "RPBE": -0.85}, "agreement": "The methods agree on the sign. In r²SCAN, PBEsol and RPBE the activation energy is lower along the boundary. They span 0.34 eV, or 31% of the largest.", "with_the_segregation_energy_counted": {"about": "That difference plus the segregation energy is the change in the activation energy of the flux of C, while it's dilute and in equilibrium with the perfect crystal. A strongly bound one soon fills its sites, and then gains less.", "easiest_direction_less_the_perfect_crystal_eV": {"r²SCAN": -2.6, "PBEsol": -2.85, "RPBE": -2.41}, "agreement": "The methods agree on the sign. In r²SCAN, PBEsol and RPBE that flux has a lower activation energy along the boundary. They span 0.44 eV, or 15% of the largest."}, "log10_rates": {"about": "The common logarithm of (kT/h) exp(−E/kT), per second, with that activation energy as E. The prefactor is assumed, and entropies and correlation are left out, so it may be off by a few powers of ten.", "at_100_C": {"easiest direction": {"r²SCAN": 2.5, "PBEsol": 4.4, "RPBE": 4.2, "spread": 1.9}, "perfect crystal": {"r²SCAN": -8.0, "PBEsol": -10.5, "RPBE": -7.2, "spread": 3.3}}, "at_400_C": {"easiest direction": {"r²SCAN": 7.4, "PBEsol": 8.4, "RPBE": 8.4, "spread": 1.0}, "perfect crystal": {"r²SCAN": 1.5, "PBEsol": 0.2, "RPBE": 2.0, "spread": 1.8}}}}, "structures": {"of": "C as an interstitial, at the boundary, relaxed in r²SCAN", "cell_A": [[10.8752, 0.0, 0.0], [5.4376, 11.5349, 0.0], [0.0, 0.0, 23.2829]], "boundary_at_z_A": 11.64, "symbols": "Ir Ir Ir Ir Ir Ir Ir Ir Ir Ir Ir Ir Ir Ir Ir Ir Ir Ir Ir Ir Ir Ir Ir Ir Ir Ir Ir Ir Ir Ir Ir Ir Ir Ir Ir Ir Ir Ir Ir Ir Ir Ir Ir Ir Ir Ir Ir Ir Ir Ir Ir Ir Ir Ir Ir Ir Ir Ir Ir Ir Ir Ir Ir Ir Ir Ir Ir Ir Ir Ir Ir Ir Ir Ir Ir Ir Ir Ir Ir Ir Ir Ir Ir Ir Ir Ir Ir Ir Ir Ir Ir Ir Ir Ir Ir Ir Ir Ir Ir Ir Ir Ir Ir Ir Ir Ir Ir Ir Ir Ir Ir Ir Ir Ir Ir Ir Ir Ir Ir Ir Ir Ir Ir Ir Ir Ir Ir Ir Ir Ir Ir Ir Ir Ir Ir Ir Ir Ir Ir Ir Ir Ir Ir Ir Ir Ir Ir Ir Ir Ir Ir Ir Ir Ir Ir Ir Ir Ir Ir Ir Ir Ir Ir Ir Ir Ir Ir Ir Ir Ir Ir Ir Ir Ir Ir Ir Ir Ir Ir Ir Ir Ir Ir Ir Ir Ir Ir Ir Ir Ir Ir Ir Ir Ir Ir Ir Ir Ir Ir Ir C", "lowest_form_A": [[2.04, 9.46, 0.51], [0.68, 4.57, 0.57], [0.68, 0.23, 0.78], [0.68, 7.23, 1.7], [2.04, 2.5, 1.78], [2.04, 4.4, 21.48], [0.68, 8.8, 21.66], [2.04, 1.82, 22.41], [2.04, 6.69, 22.83], [4.76, 9.46, 0.51], [3.4, 4.57, 0.57], [3.4, 0.23, 0.78], [3.4, 7.23, 1.7], [4.76, 2.5, 1.78], [4.76, 4.4, 21.48], [3.4, 8.8, 21.66], [4.76, 1.82, 22.41], [4.76, 6.69, 22.83], [7.48, 9.46, 0.51], [6.12, 4.57, 0.57], [6.12, 0.23, 0.78], [6.12, 7.23, 1.7], [7.48, 2.5, 1.78], [7.48, 4.4, 21.48], [6.12, 8.8, 21.66], [7.48, 1.82, 22.41], [7.48, 6.69, 22.83], [10.2, 9.46, 0.51], [8.84, 4.57, 0.57], [8.84, 0.23, 0.78], [8.84, 7.23, 1.7], [10.2, 2.5, 1.78], [10.2, 4.4, 21.48], [8.84, 8.8, 21.66], [10.2, 1.82, 22.41], [10.2, 6.69, 22.83], [0.68, 9.7, 2.72], [2.04, 5.2, 2.88], [0.68, 0.73, 3.38], [2.04, 7.78, 3.96], [0.68, 3.28, 4.17], [2.04, 10.39, 4.88], [0.68, 5.86, 5.2], [2.04, 1.38, 5.61], [0.68, 8.46, 6.2], [2.04, 3.91, 6.45], [0.68, 10.99, 7.12], [2.04, 6.54, 7.49], [0.68, 1.98, 7.88], [2.06, 9.07, 8.49], [0.68, 4.61, 8.63], [2.04, 0.13, 9.41], [0.68, 7.08, 9.8], [2.04, 2.74, 10.0], [0.68, 9.81, 10.69], [0.68, 4.76, 11.2], [0.68, 2.12, 12.16], [2.11, 6.87, 12.27], [2.05, 11.36, 12.41], [2.04, 4.28, 13.36], [0.68, 8.97, 13.6], [2.04, 1.81, 14.36], [0.68, 6.29, 14.6], [2.04, 10.8, 15.02], [0.68, 3.74, 15.61], [2.04, 8.25, 15.85], [0.68, 1.14, 16.54], [2.05, 5.67, 16.87], [0.68, 10.16, 17.27], [2.04, 3.08, 17.86], [0.68, 7.63, 18.11], [2.04, 0.55, 18.78], [0.68, 5.0, 19.14], [2.04, 9.57, 19.55], [0.68, 2.48, 20.16], [2.04, 6.95, 20.28], [0.68, 11.43, 21.09], [3.4, 9.7, 2.72], [4.76, 5.2, 2.88], [3.4, 0.72, 3.38], [4.76, 7.78, 3.95], [3.4, 3.28, 4.17], [4.76, 10.39, 4.88], [3.4, 5.86, 5.2], [4.76, 1.39, 5.6], [3.4, 8.46, 6.2], [4.76, 3.92, 6.45], [3.4, 10.99, 7.12], [4.76, 6.54, 7.49], [3.39, 1.99, 7.87], [4.76, 9.06, 8.51], [3.4, 4.6, 8.63], [4.75, 0.16, 9.38], [3.42, 7.16, 9.85], [4.76, 2.74, 10.0], [3.4, 9.78, 10.74], [3.41, 4.82, 11.18], [3.4, 2.13, 12.16], [4.77, 6.94, 12.22], [4.76, 11.33, 12.42], [4.76, 4.3, 13.36], [3.42, 9.08, 13.39], [4.76, 1.82, 14.36], [3.4, 6.33, 14.56], [4.76, 10.8, 15.03], [3.4, 3.74, 15.61], [4.76, 8.25, 15.83], [3.4, 1.15, 16.54], [4.76, 5.68, 16.86], [3.4, 10.16, 17.27], [4.76, 3.08, 17.86], [3.4, 7.63, 18.11], [4.76, 0.56, 18.78], [3.4, 5.01, 19.14], [4.76, 9.57, 19.54], [3.4, 2.48, 20.16], [4.76, 6.95, 20.28], [3.4, 11.43, 21.08], [6.12, 9.7, 2.71], [7.48, 5.2, 2.88], [6.12, 0.72, 3.38], [7.48, 7.78, 3.95], [6.12, 3.28, 4.17], [7.48, 10.39, 4.88], [6.12, 5.86, 5.2], [7.48, 1.39, 5.6], [6.12, 8.46, 6.2], [7.48, 3.92, 6.45], [6.12, 10.99, 7.12], [7.48, 6.54, 7.49], [6.12, 1.98, 7.88], [7.47, 9.06, 8.51], [6.12, 4.6, 8.63], [7.49, 0.16, 9.38], [6.12, 7.16, 9.86], [7.47, 2.74, 10.0], [6.12, 9.76, 10.75], [6.12, 4.84, 11.18], [6.12, 2.11, 12.15], [7.46, 6.94, 12.23], [7.48, 11.33, 12.42], [7.47, 4.3, 13.36], [6.12, 9.03, 13.41], [7.47, 1.82, 14.36], [6.12, 6.34, 14.54], [7.48, 10.8, 15.03], [6.12, 3.75, 15.61], [7.48, 8.25, 15.83], [6.12, 1.15, 16.54], [7.47, 5.68, 16.86], [6.12, 10.15, 17.27], [7.48, 3.08, 17.86], [6.12, 7.63, 18.11], [7.48, 0.56, 18.78], [6.12, 5.0, 19.15], [7.48, 9.57, 19.55], [6.12, 2.48, 20.17], [7.47, 6.95, 20.28], [6.12, 11.43, 21.08], [8.84, 9.7, 2.72], [10.2, 5.2, 2.88], [8.84, 0.72, 3.38], [10.2, 7.78, 3.96], [8.84, 3.28, 4.17], [10.2, 10.39, 4.88], [8.84, 5.86, 5.2], [10.2, 1.38, 5.61], [8.84, 8.46, 6.2], [10.2, 3.91, 6.45], [8.84, 10.99, 7.12], [10.2, 6.54, 7.49], [8.85, 1.99, 7.87], [10.18, 9.07, 8.49], [8.83, 4.6, 8.63], [10.2, 0.13, 9.41], [8.82, 7.16, 9.85], [10.19, 2.74, 10.0], [8.84, 9.78, 10.74], [8.83, 4.82, 11.18], [8.84, 2.13, 12.16], [10.12, 6.88, 12.27], [10.19, 11.36, 12.41], [10.19, 4.28, 13.36], [8.82, 9.08, 13.39], [10.2, 1.81, 14.36], [8.83, 6.33, 14.55], [10.2, 10.8, 15.02], [8.83, 3.74, 15.61], [10.19, 8.25, 15.85], [8.84, 1.15, 16.54], [10.19, 5.67, 16.86], [8.84, 10.16, 17.27], [10.2, 3.08, 17.86], [8.84, 7.63, 18.11], [10.2, 0.55, 18.78], [8.83, 5.01, 19.14], [10.2, 9.57, 19.55], [8.84, 2.48, 20.16], [10.19, 6.95, 20.28], [8.84, 11.43, 21.08], [0.68, 8.14, 11.72]], "top_of_the_easiest_route_A": [[2.04, 9.46, 0.51], [0.68, 4.57, 0.57], [0.68, 0.23, 0.78], [0.68, 7.23, 1.7], [2.04, 2.5, 1.78], [2.04, 4.4, 21.48], [0.68, 8.8, 21.66], [2.04, 1.82, 22.41], [2.04, 6.69, 22.83], [4.76, 9.46, 0.51], [3.4, 4.57, 0.57], [3.4, 0.23, 0.78], [3.4, 7.23, 1.7], [4.76, 2.5, 1.78], [4.76, 4.4, 21.48], [3.4, 8.8, 21.66], [4.76, 1.82, 22.41], [4.76, 6.69, 22.83], [7.48, 9.46, 0.51], [6.12, 4.57, 0.57], [6.12, 0.23, 0.78], [6.12, 7.23, 1.7], [7.48, 2.5, 1.78], [7.48, 4.4, 21.48], [6.12, 8.8, 21.66], [7.48, 1.82, 22.41], [7.48, 6.69, 22.83], [10.2, 9.46, 0.51], [8.84, 4.57, 0.57], [8.84, 0.23, 0.78], [8.84, 7.23, 1.7], [10.2, 2.5, 1.78], [10.2, 4.4, 21.48], [8.84, 8.8, 21.66], [10.2, 1.82, 22.41], [10.2, 6.69, 22.83], [0.68, 9.69, 2.72], [2.04, 5.18, 2.87], [0.68, 0.71, 3.38], [2.04, 7.76, 3.96], [0.68, 3.26, 4.18], [2.04, 10.38, 4.89], [0.68, 5.83, 5.19], [2.04, 1.36, 5.62], [0.68, 8.44, 6.21], [2.04, 3.89, 6.46], [0.67, 10.96, 7.14], [2.04, 6.52, 7.47], [0.67, 1.95, 7.89], [2.04, 9.04, 8.51], [0.68, 4.58, 8.63], [2.06, 0.06, 9.37], [0.69, 7.1, 9.79], [2.02, 2.76, 10.02], [0.7, 9.65, 10.78], [0.68, 4.86, 11.2], [0.64, 2.18, 12.19], [2.04, 7.01, 12.18], [2.04, 11.31, 12.4], [2.04, 4.32, 13.35], [0.68, 9.07, 13.47], [2.03, 1.85, 14.38], [0.68, 6.37, 14.5], [2.04, 10.83, 15.04], [0.68, 3.78, 15.61], [2.04, 8.27, 15.83], [0.68, 1.17, 16.54], [2.04, 5.7, 16.83], [0.68, 10.17, 17.28], [2.04, 3.1, 17.86], [0.68, 7.64, 18.11], [2.04, 0.57, 18.79], [0.68, 5.03, 19.12], [2.04, 9.58, 19.55], [0.68, 2.49, 20.16], [2.04, 6.95, 20.29], [0.68, 11.44, 21.09], [3.4, 9.69, 2.72], [4.76, 5.18, 2.87], [3.4, 0.72, 3.38], [4.76, 7.76, 3.96], [3.4, 3.26, 4.18], [4.74, 10.37, 4.86], [3.4, 5.83, 5.19], [4.76, 1.36, 5.63], [3.4, 8.44, 6.2], [4.76, 3.89, 6.46], [3.4, 10.96, 7.13], [4.76, 6.51, 7.47], [3.41, 1.97, 7.9], [4.76, 9.04, 8.51], [3.4, 4.59, 8.63], [4.76, 0.08, 9.51], [3.4, 7.11, 9.81], [4.8, 2.77, 10.01], [3.4, 9.68, 10.77], [3.4, 4.87, 11.19], [3.43, 2.15, 12.18], [4.76, 6.99, 12.19], [4.76, 11.3, 12.4], [4.78, 4.34, 13.35], [3.4, 9.05, 13.47], [4.76, 1.84, 14.36], [3.4, 6.37, 14.51], [4.75, 10.84, 15.04], [3.4, 3.77, 15.6], [4.76, 8.28, 15.83], [3.41, 1.16, 16.55], [4.76, 5.7, 16.83], [3.4, 10.17, 17.27], [4.76, 3.1, 17.86], [3.4, 7.64, 18.1], [4.76, 0.57, 18.79], [3.4, 5.03, 19.12], [4.76, 9.58, 19.55], [3.4, 2.49, 20.16], [4.76, 6.95, 20.28], [3.4, 11.44, 21.09], [6.12, 9.69, 2.72], [7.48, 5.18, 2.88], [6.12, 0.71, 3.38], [7.48, 7.76, 3.96], [6.12, 3.26, 4.18], [7.48, 10.38, 4.88], [6.12, 5.83, 5.19], [7.48, 1.36, 5.62], [6.12, 8.44, 6.2], [7.48, 3.88, 6.46], [6.1, 10.96, 7.11], [7.48, 6.51, 7.46], [6.13, 1.94, 7.9], [7.47, 9.04, 8.51], [6.12, 4.58, 8.63], [7.47, 0.07, 9.45], [6.11, 7.1, 9.78], [7.48, 2.73, 10.02], [6.09, 9.62, 10.79], [6.13, 4.87, 11.2], [6.14, 2.11, 12.16], [7.49, 7.1, 12.13], [7.44, 11.19, 12.49], [7.48, 4.3, 13.35], [6.1, 9.02, 13.52], [7.48, 1.84, 14.37], [6.13, 6.38, 14.51], [7.48, 10.84, 15.08], [6.12, 3.77, 15.61], [7.48, 8.27, 15.85], [6.12, 1.17, 16.54], [7.48, 5.7, 16.84], [6.12, 10.18, 17.28], [7.48, 3.1, 17.86], [6.12, 7.64, 18.11], [7.48, 0.57, 18.79], [6.12, 5.02, 19.13], [7.48, 9.58, 19.55], [6.12, 2.5, 20.16], [7.48, 6.96, 20.28], [6.12, 11.44, 21.09], [8.84, 9.69, 2.72], [10.2, 5.18, 2.88], [8.83, 0.71, 3.38], [10.2, 7.76, 3.96], [8.84, 3.26, 4.18], [10.2, 10.38, 4.88], [8.84, 5.83, 5.2], [10.2, 1.35, 5.62], [8.84, 8.44, 6.2], [10.2, 3.88, 6.46], [8.84, 10.97, 7.12], [10.2, 6.51, 7.47], [8.84, 1.93, 7.91], [10.19, 9.04, 8.51], [8.84, 4.57, 8.63], [10.21, 0.07, 9.45], [8.84, 7.06, 9.76], [10.19, 2.73, 10.02], [8.86, 9.48, 10.84], [8.84, 4.86, 11.2], [8.84, 2.07, 12.16], [10.19, 7.08, 12.15], [10.24, 11.27, 12.41], [10.19, 4.31, 13.35], [8.84, 9.01, 13.57], [10.19, 1.84, 14.37], [8.84, 6.36, 14.5], [10.2, 10.84, 15.05], [8.84, 3.77, 15.61], [10.2, 8.27, 15.84], [8.83, 1.16, 16.55], [10.2, 5.7, 16.84], [8.84, 10.17, 17.29], [10.2, 3.1, 17.86], [8.84, 7.64, 18.11], [10.2, 0.57, 18.79], [8.84, 5.02, 19.13], [10.2, 9.58, 19.55], [8.84, 2.49, 20.16], [10.2, 6.96, 20.28], [8.84, 11.44, 21.09], [2.79, 0.73, 11.03]]}, "run_times": ["search for forms and paths on the learned potential PET-MAD, 12 runs (108 to 201 atoms): 2 to 410 s each on 8 vCPUs (AMD EPYC, AMD EPYC 9755, Intel Xeon).", "search for forms and paths on the learned potential PET-MAD, 2 runs (200 to 201 atoms): 28 to 6,679 s each on 16 vCPUs (AMD EPYC, AMD EPYC 9755).", "r²SCAN relaxations of forms, paths and saddles in the DFT code, 32 runs (200 to 201 atoms): 366 to 4,730 s each on 16 vCPUs (AMD EPYC, Intel Xeon).", "force constants on the learned potential PET-MAD, from which DFT's optimiser starts (200 atoms): 90 s on 8 vCPUs (AMD EPYC 9755).", "r²SCAN relaxations of forms, paths and saddles in the DFT code (200 atoms): 17 s on one H100.", "r²SCAN single point, with a search for lower electronic states, in the DFT code, 16 runs (200 to 201 atoms): 73 to 92 s each on one H100.", "PBEsol stresses of the perfect crystal, for its lattice, in the DFT code (1 atoms): 5 s on 16 vCPUs (AMD EPYC).", "PBEsol single point, with a search for lower electronic states, in the DFT code, 9 runs (108 to 201 atoms): 20 to 36 s each on one H100.", "RPBE stresses of the perfect crystal, for its lattice, in the DFT code (1 atoms): 5 s on 16 vCPUs (AMD EPYC).", "RPBE single point, with a search for lower electronic states, in the DFT code, 9 runs (108 to 201 atoms): 21 to 38 s each on one H100.", "r²SCAN single point, with a search for lower electronic states, in the DFT code, 2 runs (108 to 200 atoms): 49 to 76 s each on one H200.", "r²SCAN relaxations of forms, paths and saddles in the DFT code, 4 runs (108 to 109 atoms): 224 to 365 s each on 8 vCPUs (AMD EPYC).", "r²SCAN single point, with a search for lower electronic states, in the DFT code, 4 runs (108 to 109 atoms): 472 to 705 s each on 16 vCPUs (AMD EPYC 9755, Intel Xeon 6975P-C).", "PBEsol single point, with a search for lower electronic states, in the DFT code (108 atoms): 110 s on 16 vCPUs (AMD EPYC).", "RPBE single point, with a search for lower electronic states, in the DFT code (108 atoms): 113 s on 16 vCPUs (AMD EPYC)."]}